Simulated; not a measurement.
{"reaction": "AlH(CH3)Cl + SiH4 → AlH2Cl + SiH3CH3", "what": "Exchange of ligands in the gas: CH3 on Al changes places with H on the Si of SiH4.", "about": "One reaction of two uncharged molecules in the gas. The first is a precursor for atomic layer or chemical vapour deposition, a fragment of one or the product of its earlier exchanges, and the other a co-reactant, etchant, by-product or radical that it may meet. Such reactions run where doses overlap, and are only analogues of those on a surface. The reaction was listed by rule, so the same pair may react faster in another way, and its molecules may never have been made. Each is taken as a monomer, though some, such as BH3 and many of Al's, dimerise. Formulas show which atoms are joined, and no multiple bonds.", "method": {"program": "PySCF 2.15.1, in Gaussian basis sets with density fitting. Elements beyond Kr have scalar-relativistic core potentials, and lighter ones no relativity.", "search": "The learned potential OrbMol-v2 searched each molecule's shapes, conformers and spins. It sought the path from random guesses with the bonds half made, and by drawing the free molecules together, and followed each saddle down on both sides. Isomers of one complex are taken to interconvert freely.", "structures": "The lowest few forms of each molecule and the lowest path's saddles were relaxed in ωB97X-D3(BJ), in def2-TZVP with def2-SVP on C and H. So were that path's intermediates, and the reactants' complex and the deepest one where the potential binds them by over 34 kJ/mol, in one whole spin. That functional also gave the harmonic vibrations (by finite differences), the dipoles, the Mayer bond orders and the Hirshfeld charges, whose free atoms are spherical, spin-restricted Hartree–Fock ones.", "energies": "Single points on those structures in def2-TZVPD, with no counterpoise correction. ωB97M-V is the main method, and each molecule has the spin that is lowest in it. Open shells are unrestricted, and so is a singlet saddle, pair's complex or molecule with a partly filled d shell, where ωB97X-D3(BJ) finds that lower. Those states were tested for stability only in that functional, from which the others start. The d⁰ molecules of Cr, Ru and Os were tested too, unless a doubt says otherwise, but are taken as open shells only where all four functionals prefer that by 8 kJ/mol or more, since exact exchange favours it. Other singlet molecules are restricted and untested. r²SCAN has no exact exchange, and usually puts barriers too low. Spin–orbit coupling is left out, but for the levels of free O, OH and halogen atoms, which are from separate first-order PBE0 runs in our DFT code.", "CCSD(T)": "On restricted Hartree–Fock orbitals with a frozen core, in def2-TZVPP, plus MP2's change on going to def2-QZVPP. It isn't extrapolated to a complete basis. Transition metals' outer s and p shells, and the d shells of Ga to Br and In to I, are correlated in these valence bases with no counterpoise correction, which overbinds their saddles and complexes (by up to 26 kJ/mol, or 39%, in a few tests in MP2).", "thermal_terms": "Ideal gases at 1 bar, of rigid rotors with unscaled harmonic vibrations, each in one conformer. The entropy of modes under about 100 cm⁻¹ is damped by Grimme's formula. All the methods share these terms.", "rates": "Transition-state theory from the free reactants over each saddle, with Eckart's tunnelling. That is in series with their meeting, as hard spheres 5 Å across, and with the products' parting, by detailed balance with such a meeting (or for a single product, with its falling apart at kT/h). They're forward rates, in the limit of high pressure, with any complex in a steady state. An error of 10 kJ/mol changes one eightfold at 300 °C. The shared entropies' error can be tenfold too, and isn't in the spread."}, "known_errors": ["Against measurements on small molecules, ωB97M-V missed three of our five marks. Its reaction enthalpies are off by 7 kJ/mol on average (8%) in 27 cases with no transition metal, which passed, and by 20 (24%) in 14 with one, which missed. Its 16 rates of abstraction are off threefold on average, which passed. Its 12 other rates are off twentyfold, and their changes between like cases by 106%, which missed. The worst are its only two of transition metals: Ti(NMe2)4 with NH3 is ten million times too slow, for no known reason, and Fe(CO)4 with H2, which changes spin, 20,000 times too fast. Its 20 activation energies are off by 7 kJ/mol (42%), which missed. In that order CCSD(T), which lacks that Ti case, is off by 6%, 16%, elevenfold, eightfold and 21%. Four more cases have no calculated rate. Nearly all the rates are of silanes and germanes, and none is of Mo, W, Ru, Rh or Ir, nor of an exchange between centres, a silylation, an addition to an oxo or a transfer of O.", "In 47 random cases with a rate, most of them small, a separate search from other random starts gave one over ten times higher in 1 (2%), by 300,000 times, and over ten times lower in 2.", "DFT refines only the potential's lowest saddle for a stage, unless that fails. "], "molecules": {"AlH(CH3)Cl": {"spin": "singlet", "reacting_bonds": ["Al–C 1.94 Å, order 1.10"], "charges_e": ["Al +0.55"], "dipole_D": 1.95, "symmetry_number": 1}, "SiH4": {"spin": "singlet", "reacting_bonds": ["Si–H 1.48 Å, order 0.96"], "charges_e": ["Si +0.29"], "dipole_D": 0.0, "symmetry_number": 12}, "AlH2Cl": {"spin": "singlet", "reacting_bonds": ["Al–H 1.57 Å, order 0.95"], "charges_e": ["Al +0.52"], "dipole_D": 1.3, "symmetry_number": 2}, "SiH3CH3": {"spin": "singlet", "reacting_bonds": ["Si–C 1.87 Å, order 1.10"], "charges_e": ["Si +0.31"], "dipole_D": 0.83, "symmetry_number": 3}}, "reaction_enthalpy_at_298_K_kJ_mol": {"ωB97M-V": 8.9, "PW6B95-D3(BJ)": 9.4, "PBE0-D3(BJ)": 8.8, "r²SCAN-D4": 10.5, "CCSD(T)": 8.8, "range": "1.7 kJ/mol, 18% of their mean size", "signs": "agree"}, "of_which_zero_point_kJ_mol": 2.0, "reaction_entropy_at_298_K_J_mol_K": -4.4, "ωB97M-V_reaction_free_energy_at_1_bar_kJ_mol": {"100 °C": 10.3, "200 °C": 10.2, "300 °C": 10.1, "400 °C": 9.9}, "paths": [{"whole_spin": "singlet", "tries": 192, "path": "The lowest found. A lower one may exist.", "stages": [{"saddle_between": "the reactants' complex and the products' complex, by descents in DFT", "imaginary_mode_cm-1": "399i", "enthalpy_over_the_free_reactants_at_298_K_kJ_mol": {"ωB97M-V": 100.6, "PW6B95-D3(BJ)": 90.4, "PBE0-D3(BJ)": 84.6, "r²SCAN-D4": 85.3, "CCSD(T)": 103.3, "range": "18.7 kJ/mol, 20% of their mean size", "signs": "agree"}, "of_which_zero_point_kJ_mol": 12.9, "entropy_at_298_K_J_mol_K": -161.6, "parting": ["Al–C 2.06 Å, order 0.66", "Si–H 1.70 Å, order 0.44"], "forming": ["Al–H 1.65 Å, order 0.47", "Si–C 2.26 Å, order 0.52"], "other_bonds_between_the_two": ["Al–Si 2.59 Å, order 0.34"], "charge_on_the_first_reactants_atoms_e": -0.01, "structure_Å": "Al 0.00 0.00 0.00; C -1.86 0.20 -0.86; H -2.34 -0.49 -1.57; H -1.21 0.84 -1.50; H -2.60 0.89 -0.44; Cl 0.46 1.88 0.83; H 1.00 -0.79 -0.92; Si -2.07 -1.36 0.76; H -2.24 -1.53 2.23; H -3.49 -1.14 0.35; H -1.58 -2.59 0.10; H -0.51 -0.94 1.26"}]}], "rates": {"°C": [100, 200, 300, 400], "log10_rate_constant_cm3_per_molecule_and_s": {"ωB97M-V": [-28.9, -25.7, -23.6, -22.1], "PW6B95-D3(BJ)": [-27.4, -24.6, -22.7, -21.3], "PBE0-D3(BJ)": [-26.6, -23.9, -22.2, -20.9], "r²SCAN-D4": [-26.7, -24.0, -22.2, -20.9], "CCSD(T)": [-29.3, -26.0, -23.9, -22.3], "range": [2.7, 2.1, 1.7, 1.4]}, "ωB97M-V_log10_chance_per_collision": [-19.5, -16.4, -14.4, -12.9], "ωB97M-V_limited_at_300_°C_by": "a saddle", "ωB97M-V_tunnelling_factor_at_the_highest_saddle": [1.1, 1.1, 1.0, 1.0]}, "run_times": ["search over shapes, conformers and spins, with the learned potential OrbMol-v2, 4 runs (4 to 8 atoms): 13 to 19 s each on 4 vCPUs (AMD EPYC, Intel Xeon).", "ωB97X-D3(BJ) relaxations and vibrations, and single points in four functionals, in PySCF, 4 runs (4 to 8 atoms): 24 to 72 s each on 4 vCPUs (AMD EPYC).", "search for a reaction's path, with the learned potential OrbMol-v2, 2 runs (12 atoms): 227 to 283 s each on 16 vCPUs (AMD EPYC, Intel Xeon).", "ωB97X-D3(BJ) saddle search and vibrations, and single points in four functionals, in PySCF (12 atoms): 768 s on 8 vCPUs (AMD EPYC).", "CCSD(T) in a triple-zeta basis, and MP2 in that and a quadruple-zeta one, in PySCF (12 atoms): 198 s on 8 vCPUs (AMD EPYC).", "CCSD(T) in a triple-zeta basis, and MP2 in that and a quadruple-zeta one, in PySCF, 4 runs (4 to 8 atoms): 17 to 56 s each on 4 vCPUs (AMD EPYC)."]}